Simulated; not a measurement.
{"material": "amorphous Ge₂₉Ga₆Te₆₅", "family": "chalcogenide glasses", "design": {"Ge": 29, "As": 0, "Sb": 0, "Si": 0, "Ga": 6, "chalcogens": {"Te": 100}}, "nominal_atomic_percent": {"Ge": 29, "Ga": 6, "Te": 65.0}, "method": "One small cell of this glass, which a learned potential quenched from the melt. r²SCAN-D3 in the DFT code relaxed the atoms without spin, in a cell whose volume the potential had set, and HSE06 was run on the result. A gap lies between a cell's highest filled and lowest empty levels at Γ. The gap without tail states leaves about four orbitals per hundred atoms out of each band. The formation energy is from the elements' crystals, with no correction. The quench is many orders of magnitude faster than any real melt's, and the glass has no hydrogen or pores, so a deposited film may be denser or lighter. This composition may crystallise or unmix when it is really melted. In tests r²SCAN-D3 lowered the potential's resting cells by 20 to 75 meV/atom, so the potential's structures are approximate.", "check_against_measurements": "None of these values has been checked against measurements.", "atoms_in_the_cell": {"Ga": 4, "Ge": 23, "Te": 52}, "shows_crystalline_order": false, "formation_energy_ev_per_atom": 0.011, "r2scan_gap_ev": 0.51, "r2scan_gap_without_tail_states_ev": 1.0, "hse06_gap_ev": 0.808, "hse06_gap_without_tail_states_ev": 1.329, "relaxation": {"converged": true, "steps": 27, "energy_change_ev": -2.953, "largest_force_left_ev_per_angstrom": 0.041}, "structure_from_the_learned_potential": {"cubic_cell_side_angstrom": 13.902, "positions_angstrom": {"Ga": [[11.561, 9.491, 13.523], [11.65, 13.325, 3.94], [3.073, 13.586, 11.658], [12.713, 4.334, 12.284]], "Ge": [[6.44, 0.865, 12.893], [13.127, 5.711, 4.458], [9.888, 7.334, 2.964], [12.771, 10.08, 8.408], [0.028, 2.753, 2.515], [4.754, 6.41, 11.02], [9.514, 2.96, 10.609], [5.302, 0.899, 9.02], [1.75, 9.318, 5.481], [0.388, 11.708, 11.805], [12.022, 5.888, 8.442], [8.128, 8.825, 13.479], [6.292, 5.25, 3.531], [4.234, 5.558, 7.443], [0.053, 9.801, 2.299], [9.187, 9.861, 9.941], [1.063, 1.728, 4.627], [6.788, 13.767, 7.132], [2.131, 12.084, 8.49], [11.559, 3.378, 1.99], [5.397, 7.225, 4.791], [3.723, 12.974, 5.498], [9.773, 12.244, 7.287]], "Te": [[11.036, 8.192, 7.581], [7.398, 11.214, 7.686], [13.181, 6.377, 10.72], [2.345, 11.92, 13.509], [11.795, 2.064, 11.449], [8.189, 4.487, 12.253], [13.858, 8.432, 0.094], [6.908, 2.36, 1.162], [7.048, 5.668, 10.032], [3.933, 10.584, 6.656], [7.878, 6.062, 1.639], [4.266, 1.975, 11.958], [12.781, 8.351, 4.247], [5.165, 3.223, 6.586], [7.564, 3.899, 5.363], [11.368, 5.387, 0.346], [4.713, 9.018, 10.956], [10.239, 8.006, 11.807], [2.88, 6.56, 5.359], [6.11, 12.363, 13.875], [10.785, 11.147, 5.153], [0.08, 5.07, 6.866], [11.124, 11.867, 9.592], [10.048, 4.152, 8.301], [4.724, 12.34, 10.055], [6.024, 13.682, 4.624], [8.433, 8.617, 4.903], [2.835, 5.341, 9.63], [0.993, 5.146, 2.594], [10.757, 4.472, 4.274], [4.824, 8.89, 13.745], [0.817, 9.659, 10.147], [4.669, 3.522, 2.293], [4.488, 6.12, 13.6], [6.119, 9.383, 3.539], [0.759, 13.899, 10.374], [11.887, 12.038, 12.888], [1.352, 3.873, 12.86], [10.353, 1.392, 0.753], [8.111, 11.225, 12.166], [13.135, 12.388, 1.907], [1.985, 13.336, 3.598], [2.574, 9.848, 2.954], [2.88, 0.703, 7.396], [9.346, 0.313, 3.055], [9.219, 0.859, 6.987], [8.006, 0.745, 10.681], [6.137, 7.339, 7.38], [9.818, 9.793, 1.574], [12.643, 1.081, 5.684], [0.912, 1.571, 0.379], [0.067, 11.51, 6.531]]}}, "structure_relaxed_by_dft": {"cubic_cell_side_angstrom": 13.902, "positions_angstrom": {"Ga": [[11.711, 9.522, 13.448], [11.821, 13.437, 3.932], [3.379, 13.545, 11.844], [12.814, 4.26, 12.349]], "Ge": [[6.609, 1.328, 12.918], [12.958, 5.154, 4.602], [10.061, 7.073, 2.978], [12.713, 10.042, 8.716], [13.672, 2.618, 2.43], [4.982, 6.297, 10.474], [9.705, 3.046, 10.583], [5.24, 0.919, 8.922], [1.351, 9.181, 5.947], [0.554, 11.833, 12.025], [12.053, 5.635, 8.526], [8.08, 9.166, 0.217], [6.157, 5.511, 3.155], [4.057, 5.461, 7.052], [13.383, 8.638, 2.431], [8.577, 10.599, 10.744], [1.0, 2.119, 4.602], [6.61, 13.686, 6.986], [2.389, 12.138, 8.751], [11.297, 3.133, 1.883], [5.356, 7.394, 4.654], [3.466, 13.004, 5.445], [9.699, 12.203, 7.344]], "Te": [[11.033, 8.003, 7.968], [7.375, 11.135, 7.161], [13.005, 6.304, 10.785], [2.584, 11.811, 13.646], [11.881, 2.003, 11.461], [8.457, 4.718, 12.116], [0.109, 8.346, 13.774], [6.956, 2.426, 1.456], [6.488, 4.277, 10.003], [3.724, 10.645, 6.484], [7.866, 6.382, 1.387], [4.23, 2.059, 12.178], [12.535, 7.713, 4.805], [4.741, 3.137, 5.965], [7.226, 3.922, 5.033], [11.012, 5.119, 0.165], [5.89, 8.507, 9.413], [9.79, 8.454, 11.974], [2.781, 6.822, 5.15], [6.179, 12.741, 13.744], [11.403, 11.196, 5.528], [0.066, 4.658, 6.985], [10.915, 11.867, 9.724], [9.937, 4.153, 8.187], [4.843, 12.292, 10.03], [5.736, 13.82, 4.488], [8.713, 8.455, 4.923], [2.756, 5.588, 9.291], [0.504, 5.121, 2.357], [10.555, 3.964, 4.292], [5.707, 9.346, 12.606], [0.705, 9.643, 10.571], [4.581, 3.835, 1.855], [4.686, 6.811, 13.0], [6.501, 9.524, 3.681], [1.013, 0.032, 10.568], [12.072, 12.123, 13.074], [1.353, 4.234, 13.25], [10.024, 1.092, 0.819], [8.747, 11.935, 13.146], [13.58, 12.815, 2.058], [2.058, 13.803, 3.333], [1.625, 9.804, 3.352], [2.767, 0.644, 7.475], [9.358, 13.879, 3.241], [9.09, 0.791, 6.919], [8.093, 0.9, 10.564], [6.417, 6.735, 7.126], [10.882, 9.707, 2.049], [12.834, 0.976, 5.852], [0.899, 1.649, 0.311], [13.694, 11.958, 7.007]]}}, "run_times": ["a learned potential's quench at 0.5 K/ps in LAMMPS, 4 melts to a run, 4 runs (400 atoms): 5,839 to 6,432 s each on 4 vCPUs (AMD EPYC).", "a learned potential's quench of 6 small cells in LAMMPS (78 atoms): 240 s on 4 vCPUs (AMD EPYC).", "r²SCAN-D3 relaxation, 6 runs (78 to 81 atoms): 113 to 669 s each on 16 vCPUs (AMD EPYC, Intel Xeon).", "r²SCAN-D3 single point, 6 runs (78 to 81 atoms): 10 to 20 s each on 16 vCPUs (AMD EPYC, Intel Xeon).", "HSE06 single point, 6 runs (78 to 81 atoms): 32 to 64 s each on 16 vCPUs (AMD EPYC, Intel Xeon)."]}